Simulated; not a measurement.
{"formula": "VWB3", "space_group": "Cmcm", "property": "Bader charges", "method": {"name": "r²SCAN, with Bader's analysis of the density", "program": "our DFT code", "known_error": "In our tests on over 100 crystals, our DFT code's and VASP's mean charges of an element differed by 0.01 e in the median, and by about 0.3 e at most, in perchlorates, where our DFT code's match a calculation with all the electrons."}, "notes": ["Sites are numbered by element in the order of the structure's list, and are given only where an element's atoms differ by 0.05 e or more.", "A Bader charge is not an oxidation state: in a salt it's usually smaller, and in an alloy it also counts how the atoms share the space.", "Our own script averages the atoms' charges, and gives any maximum of the density on a bond between two like atoms of a non-metal or metalloid to those atoms.", "Electrons between the atoms, as in an electride, count as an atom's unless the density has a maximum there.", "The values leave out spin–orbit coupling."], "structure": {"cell": {"a": 3.091, "b": 18.887, "c": 3.029}, "sites": [["V", "4c", 0, 0.0692, 0.25], ["W", "4c", 0, 0.7979, 0.25], ["B", "4c", 0, 0.3869, 0.25], ["B", "4c", 0, 0.4779, 0.25], ["B", "4c", 0, 0.6634, 0.25]], "relaxed_in": "r²SCAN", "starting_structure": "a guess, made by putting other elements into a structure that a learned potential had relaxed, and scaling its cell"}, "values": {"mean_charges_e": {"V": 1.32, "W": 0.77, "B": -0.7}, "charges_of_unlike_sites_e": {"B1": -0.69, "B2": -0.61, "B3": -0.78}, "mean_basin_volumes_Å3": {"V": 8.2, "W": 12.7, "B": 7.8}}, "ground_state": {"method": "r²SCAN", "program": "our DFT code", "energy_above_hull_meV_per_atom": 23, "magnetic_order": "none"}, "run_times": {"this_property": ["Our DFT code, r²SCAN single point with Bader charges (10 atoms, 1,040 k-points): 32 s on 4 vCPUs (AMD EPYC)."]}}